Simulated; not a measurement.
{"property": "nucleation of a metal on a surface: a small cluster, flat against heaped", "metal": "Au", "atoms": 2, "substrate": "bare θ-TaN(0001), ending in Ta", "series": ["Au clusters on bare θ-TaN(0001), ending in Ta, by the number of atoms", "Clusters of 2 atoms on bare θ-TaN(0001), ending in Ta, by the metal", "Clusters of 2 Au atoms, by the substrate"], "slab": "The slab was cut from the bulk crystal, with 7 atomic layers, and Ta outermost on both sides. The lowest 3 are held at the bulk's places. Its cell has 84 atoms. θ-TaN has the structure of WC, and isn't the usual hexagonal phase, ε. Barrier films are mostly cubic or amorphous.", "method": "Plane-wave PAW DFT, with a dipole correction, a 3×3 k-mesh and 0.15 eV of Gaussian smearing, from which the energies are extrapolated to none. PBEsol (cutoff 510 eV) chose the structures. r²SCAN+rVV10 (510 eV) and RPBE (510 eV) relaxed those again wherever they give a value, with no wider search. All are on r²SCAN+rVV10's lattice. In the DFT code each final energy had a search for lower electronic states with collinear spins, which doesn't try every magnetic order. There is no spin–orbit, zero-point or thermal term, and no vibrations were calculated. The free atom is in each method's lowest state, which needn't be the real atom's.", "search": "The learned potentials PET-MAD-S v1.6.0 and PET-OMat-S v1.0.0 (with D3) and a third one relaxed 350 random, grown and altered starts, and any that split or came within 4.3 Å of its periodic image was dropped. PBEsol at 450 eV on a 2×2 k-mesh shifted off Γ began to relax 15 of their low structures, and went on with 6, of which 2 had the full settings. A potential also chose some of the relaxations' steps, but every structure here ends on DFT's own forces (at most 0.06 eV/Å, or 0.08 in the other relaxed methods).", "definitions": "A cluster is heaped if an atom sits on top of others, or stands over 1.2 Å above one and clearly further from the slab, so an upright one counts. Any other is called flat, and can be tilted, puckered or even three-dimensional. Either may be a saddle. One under which a bond of the slab has parted counts apart, as reacted. Reactions, alloying and defects weren't searched for. But for their difference, the energies are of the lower of flat and heaped, and a positive binding is a gain.", "known_errors": "This method missed our own marks against measurements. In r²SCAN+rVV10, dimers' binding on metals had a median error of 47% (0.09 eV; always guessing the measured median gives 34%), too strong in 6 of 14, with the right sign in 10 of 11 changes over 0.1 eV. Lone atoms' binding, nearly all on metals, had a median error of 26% (0.53 eV; always guessing the measured median gives 15%), too strong in 21 of 26, with the right sign in 48 of 62 changes over 0.1 eV. Whether the flat cluster of six is the lower gave the observed wetting in 50 of 59 pairs, and wrongly said 'wets' in 9 and 'does not wet' in 0, while guessing that metals alone are wetted gets 50. No nitride, silica or passivated face was among these. A search of twice the effort from another seed, on 25 random pairs of this sort, ended over 0.1 eV lower for 8 of 129 structures and as much higher for 1 (by at most 1.2 eV, or 11% of that one's binding against free atoms). It found 6 forms that the first hadn't, and missed 3. With a denser mesh (and a metal one layer thicker) or a wider sheet, the binding per atom of 12 clusters of four against free atoms moved by at most 0.09 eV (2%). Heaped less flat moved by at most 0.11 eV (10% of its mean size), but for one case whose new search missed the lowest heap, by 2.0 eV.", "doubts": ["Some of these results are doubtful; see the notes after them."], "energies_eV": {"heaped less flat, for the whole cluster (positive if flat is lower)": {"PBEsol": 2.52, "r²SCAN+rVV10": 2.62, "RPBE": 1.93}, "binding per atom, against lone adatoms": {"PBEsol": -0.01, "r²SCAN+rVV10": -0.05, "RPBE": -0.07}, "binding of the last atom, against a lone adatom": {"PBEsol": -0.03, "r²SCAN+rVV10": -0.09, "RPBE": -0.14}, "energy per atom over the bulk metal": {"PBEsol": -0.86, "r²SCAN+rVV10": -0.86, "RPBE": -1.09}, "binding per atom, against free atoms": {"PBEsol": 4.59, "r²SCAN+rVV10": 4.68, "RPBE": 3.55}}, "agreement_on_the_sign": {"heaped less flat, for the whole cluster (positive if flat is lower)": "all 3 methods agree", "binding per atom, against lone adatoms": "too close to tell, as a value is within 0.04 eV of zero"}, "changes_of_form": ["Of the heaped structures that PBEsol followed, 4 became flat. So the one that is given may be barely stable, or a saddle."], "structures_in_PBEsol": {"surface_cell_ang": [[10.15, 0.0], [-5.07, 8.79]], "flat": {"shape": "a line", "raised_atoms": 0, "distances_between_neighbours_ang": [2.96], "each_atom's_nearest_in_the_slab_ang": ["Ta 2.69, Ta 2.69, Ta 2.70", "Ta 2.69, Ta 2.69, Ta 2.70"], "heights_over_the_clean_slab's_highest_atom_but_H_ang": [2.07, 2.07], "largest_move_of_a_slab_atom_but_H_ang": 0.06, "bader_charge_e": -1.27, "atoms'_Hirshfeld_moments_muB": [0.0, 0.0], "moment_of_the_cell_muB": 0.0, "work_function_eV": 4.53, "binding_within_the_cluster_lifted_off_and_frozen_eV": 1.87, "binding_of_that_frozen_cluster_to_the_slab_eV": 7.32, "distance_to_its_periodic_image_ang": 7.7, "atoms_from_its_middle_ang": ["Au 0.00 -1.48 0.00", "Au 0.00 1.48 0.00"], "nearest_slab_atoms_ang": ["Ta 1.73 1.47 -2.06", "Ta -0.90 0.00 -2.06", "Ta 1.73 -1.48 -2.06", "Ta -0.89 2.98 -2.07", "Ta -0.89 -2.98 -2.07"]}, "heaped": {"shape": "a line", "raised_atoms": 1, "distances_between_neighbours_ang": [2.5], "each_atom's_nearest_in_the_slab_ang": ["Ta 4.87", "Ta 2.69, Ta 2.69, Ta 2.69"], "heights_over_the_clean_slab's_highest_atom_but_H_ang": [4.58, 2.08], "largest_move_of_a_slab_atom_but_H_ang": 0.03, "bader_charge_e": -0.88, "atoms'_Hirshfeld_moments_muB": [0.0, 0.0], "moment_of_the_cell_muB": 0.0, "work_function_eV": 5.49, "binding_within_the_cluster_lifted_off_and_frozen_eV": 2.61, "binding_of_that_frozen_cluster_to_the_slab_eV": 4.06, "distance_to_its_periodic_image_ang": 10.1, "atoms_from_its_middle_ang": ["Au 0.00 -0.02 1.25", "Au 0.00 0.02 -1.25"], "nearest_slab_atoms_ang": ["Ta -0.86 -1.46 -3.32", "Ta 1.72 0.03 -3.32", "Ta -0.86 1.51 -3.32"]}}, "lone_adatom": {"binding_against_the_free_atom_eV": {"PBEsol": 4.61, "r²SCAN+rVV10": 4.72, "RPBE": 3.62}, "in_PBEsol": {"each_atom's_nearest_in_the_slab_ang": ["Ta 2.68, Ta 2.68, Ta 2.68"], "heights_over_the_clean_slab's_highest_atom_but_H_ang": [2.05], "largest_move_of_a_slab_atom_but_H_ang": 0.05, "bader_charge_e": -0.65, "atoms'_Hirshfeld_moments_muB": [0.0], "moment_of_the_cell_muB": 0.0, "work_function_eV": 4.73}}, "free_atom's_unpaired_electrons": {"PBEsol": 1.0, "r²SCAN+rVV10": 1.0, "RPBE": 1.0}, "bulk_metal_cohesive_energy_eV": {"PBEsol": 3.73, "r²SCAN+rVV10": 3.82, "RPBE": 2.46}, "clean_slab_in_PBEsol": {"work_function_eV": 5.13}, "notes_on_the_results": {"doubts": ["The program questioned the state or energy of the clean slab in r²SCAN+rVV10 (lower_energy_magnetic_state, unconfirmed_state).", "The clean slab is magnetic in r²SCAN+rVV10, which may be an artefact, and the energies there include whatever of that magnetism the metal quenches."]}, "run_times": ["relaxations with a learned potential, and not DFT, 6 runs (85 to 86 atoms): 1 to 8 s each on one shared H100.", "search for a cluster's structures on the learned potential PET-MAD-S v1.6.0, 2 runs (85 to 86 atoms): 164 to 383 s each on 8 vCPUs (AMD EPYC).", "search for a cluster's structures on the learned potential PET-OMat-S v1.0.0, 2 runs (85 to 86 atoms): 104 to 299 s each on 8 vCPUs (AMD EPYC).", "PBEsol points of a first look at a cluster, in the DFT code, 7 runs (85 to 86 atoms): 80 to 145 s each on 8 vCPUs (AMD EPYC, Intel Xeon).", "PBEsol points of a first look at a cluster (first steps chosen on PET-MAD-S v1.6.0, corrected to them), in the DFT code, 6 runs (85 to 86 atoms): 85 to 143 s each on 8 vCPUs (AMD EPYC).", "PBEsol points of a first look at a cluster (first steps chosen on PET-OMat-S v1.0.0, corrected to them), in the DFT code, 7 runs (85 to 86 atoms): 74 to 222 s each on 8 vCPUs (AMD EPYC, Intel Xeon).", "PBEsol points that relax a cluster (first steps chosen on PET-MAD-S v1.6.0, corrected to them), in the DFT code, 4 runs (85 to 86 atoms): 618 to 1,481 s each on 8 vCPUs (AMD EPYC, Intel Xeon).", "PBEsol points that relax a cluster, with the search for lower states, in the DFT code, 2 runs (86 atoms): 750 to 1,060 s each on 16 vCPUs (Intel Xeon).", "r²SCAN+rVV10 points that relax a cluster, with the search for lower states, in the DFT code, 2 runs (86 atoms): 3,320 to 7,793 s each on 16 vCPUs (AMD EPYC, Intel Xeon).", "RPBE points that relax a cluster, with the search for lower states, in the DFT code, 2 runs (86 atoms): 637 to 870 s each on 16 vCPUs (AMD EPYC).", "PBEsol single points of a cluster lifted off its slab, with the search for lower states, in the DFT code, 2 runs (2 atoms): 13 to 24 s each on 8 vCPUs (AMD EPYC, Intel Xeon).", "r²SCAN+rVV10 relaxation of a clean slab (84 atoms): 3,767 s on 16 vCPUs (AMD EPYC).", "PBEsol relaxation of a clean slab, 2 runs (84 atoms): 87 to 429 s each on 16 vCPUs (AMD EPYC).", "test of whether clusters break a slab's bonds, on the learned potential PET-MAD-S v1.6.0 (88 atoms): 109 s on 4 vCPUs (AMD EPYC).", "test of whether clusters break a slab's bonds, on the learned potential PET-OMat-S v1.0.0 (88 atoms): 70 s on 4 vCPUs (AMD EPYC).", "drawing of a cluster's random starts, 14 runs (85 to 90 atoms): 2 to 3 s each on 4 vCPUs (AMD EPYC).", "PBEsol points that relax a cluster, with the search for lower states (first steps chosen on PET-OMat-S v1.0.0, corrected to them), in the DFT code (85 atoms): 1,019 s on 16 vCPUs (Intel Xeon Platinum 8488C).", "r²SCAN+rVV10 points that relax a cluster, with the search for lower states (first steps chosen on PET-OMat-S v1.0.0, corrected to them), in the DFT code (85 atoms): 5,706 s on 16 vCPUs (Intel Xeon).", "RPBE relaxation of a clean slab, 2 runs (84 atoms): 118 to 482 s each on 16 vCPUs (AMD EPYC).", "RPBE points that relax a cluster, with the search for lower states (first steps chosen on PET-OMat-S v1.0.0, corrected to them), in the DFT code (85 atoms): 2,084 s on 16 vCPUs (Intel Xeon).", "PBEsol single point of a clean slab, with the search for lower states, in the DFT code (84 atoms): 392 s on 16 vCPUs (AMD EPYC).", "PBEsol states of a free atom in the DFT code (1 atoms): 11 s on 8 vCPUs (AMD EPYC).", "PBEsol relaxation of a bulk metal in the DFT code (1 atoms): 8 s on 8 vCPUs (AMD EPYC).", "r²SCAN+rVV10 single point of a clean slab, with the search for lower states, in the DFT code (84 atoms): 2,877 s on 16 vCPUs (AMD EPYC).", "r²SCAN+rVV10 states of a free atom in the DFT code (1 atoms): 33 s on 8 vCPUs (AMD EPYC).", "r²SCAN+rVV10 relaxation of a bulk metal in the DFT code (1 atoms): 11 s on 8 vCPUs (AMD EPYC).", "RPBE single point of a clean slab, with the search for lower states, in the DFT code (84 atoms): 492 s on 16 vCPUs (AMD EPYC).", "RPBE states of a free atom in the DFT code (1 atoms): 12 s on 8 vCPUs (AMD EPYC).", "RPBE relaxation of a bulk metal in the DFT code (1 atoms): 10 s on 8 vCPUs (AMD EPYC)."]}